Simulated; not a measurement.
{"title": "Ordered monolayers of R–Si(OH)₃ (R = dodecyl) on β-Si₃N₄(0001) with 6.0 OH and 6.0 NH per nm²", "method": "Plane-wave PAW DFT in VASP 6.6.1, at 0 K with no vibrations. rev-vdW-DF2 relaxed the structures, and r²SCAN+rVV10, optB88-vdW and BEEF-vdW are single points on those. The three vdW-DFs use VASP's recommended PAW datasets at 500 eV, and r²SCAN+rVV10 harder ones at 600 eV. The single points have real-space projectors, a dipole correction and on a metal a finer mesh of k-points than the relaxations. Smearing is Gaussian, of 0.15 eV on a metal and otherwise 0.03, and energies are extrapolated to none. At each density, rigid molecules with extended chains were packed from random starts, the learned potential PET-MAD-S with D3 relaxed and varied the best of those, and DFT relaxed the lowest few. The free molecule is the lowest of up to four conformers, with its chain extended. Where a layer seemed to lie too high it had a further start, which was built from a like layer with another tail or on a like face, or came from a longer search on the potential.", "known_errors": "This kind of calculation missed our marks against measured monolayers, each of which was compared at its measured density, or else at the one with the lowest energy per molecule. For 33 layers the change of work function was off by 0.5 to 0.6 eV (69 to 87%, by the functional), mostly too negative, which is about as poor as guessing one value. Only 8 of those were measured from a clean face, and there rev-vdW-DF2 was off by 0.4 eV (56%). The tilts of 22 were off by 23° (109%), mostly too large. The thicknesses of 13 were off by 18%, and the densities of 18 by 19%, both mostly too small. The energies are unchecked. A second, harder search of 55 random layers found a packing over 0.1 eV lower for 3 of them, by up to 0.3 eV (16%). It moved their changes of work function, which depend strongly on the packing, by about 0.14 eV (12%) on average, and by up to 1.6 eV. Finer k-points moved 16 layers' energies by at most 0.02 eV (0.3% on average). The layer is a perfect crystal with at most three molecules in its cell, on a flat face. So small a cell can space the heads unevenly, which overstates a layer's crowding. A real layer has disordered chains, domains and pinholes, and may rebuild the face, as thiolates do on Cu, Ag and Au by binding adatoms. The search started from the stated form of the head, with acidic protons free to move, so another form may be lower. No barrier to forming the layer, or to its falling apart, was calculated. The energies leave out the entropy that a gas loses on binding, and any solvent, so they don't by themselves say which density forms. Its silanols aren't condensed with each other, as a real silane layer's partly are.", "face": {"name": "β-Si₃N₄(0001) with 6.0 OH and 6.0 NH per nm²", "made": "The slab was cut from the bulk crystal, with five atomic planes. Its lowest layers are held at the bulk's places, and their cut bonds are capped with H. Its top was annealed with the learned potential PET-MAD-S 1.6, and r²SCAN+rVV10 then chose among several forms. It keeps the lattice constants of r²SCAN+rVV10, and was relaxed again in each layer's own cell.", "caveat": "The crystal's own narrow channels run straight through the slab, to its held back. Its lowest empty level lies at its back.", "known_error": "The values are for the face as it was prepared, unless a doubt says otherwise."}, "molecule": {"formula": "C₁₂H₂₈O₃Si", "smiles": "O[Si](O)(O)CCCCCCCCCCCC", "R": "dodecyl"}, "equation": "O–H* + R–Si(OH)₃ → O–Si(OH)₂R* + H₂O", "notation": "* marks what is on the face, and a negative energy is downhill from the clean face and the gas. A tilt is from the face's normal, and the thickness runs from the clean face's highest atom to each molecule's highest, both other than H, and is averaged over the cell's molecules. The change of work function is that of the vacuum level over the face, against that under the slab. It leaves out band bending.", "layers": [{"molecules_per_nm²": 4.0, "area_per_molecule_Å²": 25.0, "molecules_in_the_cell": 2, "k_points": "3×3", "energy_per_area_in_rev-vdW-DF2_eV_per_nm²": -5.1, "tilt_of_each_tail_degrees": [41, 42], "thickness_Å": 13.5, "gauche_bonds_within_the_cell's_tails": 0, "each_molecule's_bonds_to_the_face_Å": ["Si–O 1.66", "Si–O 1.62"], "packings_relaxed_with_the_potential": 80, "DFT's_other_packings_above_it_eV_per_molecule": [0.1, 0.12, 0.12]}, {"molecules_per_nm²": 2.0, "area_per_molecule_Å²": 50.0, "molecules_in_the_cell": 1, "k_points": "3×3", "energy_per_area_in_rev-vdW-DF2_eV_per_nm²": -3.1, "tilt_of_each_tail_degrees": [69], "thickness_Å": 7.4, "gauche_bonds_within_the_cell's_tails": 0, "each_molecule's_bonds_to_the_face_Å": ["Si–O 1.65"], "packings_relaxed_with_the_potential": 80, "DFT's_other_packings_above_it_eV_per_molecule": [0.01, 0.01]}], "between_the_densities": {"molecules_per_nm²_with_the_lowest_energy_per_molecule": {"rev-vdW-DF2": 2.0, "r²SCAN+rVV10": 2.0, "optB88-vdW": 2.0, "BEEF-vdW": 2.0}, "one_density_is_within_0.05_eV_of_the_lowest_in_every_method": true, "note": "An added molecule's energy is a small difference between two layers, which magnifies their errors several times."}, "structure_of_one_layer": {"molecules_per_nm²": 4.0, "cell_Å": [[6.579, 3.798, 0.0], [-6.579, 3.798, 0.0], [0.0, 0.0, 48.0]], "atoms_Å": ["Si 1.52 2.21 2.20 held", "H 1.97 1.46 1.00 held", "Si 3.91 4.01 2.20 held", "H 4.33 4.77 1.00 held", "Si 1.15 5.18 2.20 held", "H 0.28 5.16 1.00 held", "N 2.19 3.80 2.20 held", "N -0.20 2.39 2.20 held", "H -0.66 2.73 1.36 held", "N -1.97 6.22 2.20 held", "H -2.03 5.66 1.36 held", "N -4.41 2.78 2.20 held", "H -3.89 3.00 1.36 held", "Si -1.52 5.39 3.65 held", "Si -3.91 3.59 3.65 held", "Si -1.15 2.42 3.65 held", "N -2.19 3.80 3.65 held", "N 0.20 5.20 3.65 held", "N 1.97 1.37 3.65 held", "N 4.41 4.82 3.65 held", "Si 1.51 2.21 5.10", "Si 3.91 4.01 5.13", "Si 1.15 5.19 5.12", "N 2.19 3.80 5.13", "N -0.22 2.39 5.11", "N -1.95 6.22 5.11", "N -4.40 2.79 5.11", "Si -1.50 5.39 6.59", "Si -3.90 3.60 6.57", "Si -1.17 2.40 6.57", "N -2.19 3.80 6.63", "N 0.23 5.23 6.60", "N 1.98 1.38 6.55", "N 4.39 4.80 6.61", "Si 1.53 2.22 7.99", "Si 3.91 3.98 8.09", "Si 1.17 5.19 8.07", "N 2.19 3.80 8.18", "N -0.16 2.40 7.94", "H -0.68 2.37 8.83", "N -2.02 6.22 7.99", "H -2.15 5.60 8.80", "N -4.38 2.77 8.01", "H -3.62 2.75 8.70", "O 1.89 1.41 9.40", "H -4.88 4.24 9.32", "O 4.37 4.74 9.50", "O 0.34 5.32 9.47", "Si -2.45 0.90 11.14", "O -1.03 0.95 11.95", "O -3.32 2.34 11.32", "C -3.38 -0.51 11.91", "C -3.43 -0.52 13.46", "C -4.39 -1.60 13.98", "C -4.39 -1.79 15.50", "C -5.27 -2.96 15.95", "C -5.26 -3.24 17.46", "C -6.09 -4.46 17.85", "C -6.09 -4.77 19.35", "C -6.92 -6.00 19.71", "C -6.94 -6.34 21.20", "C -7.77 -7.59 21.51", "C -7.83 -7.95 23.00", "H -0.43 1.69 11.65", "H -3.77 2.49 12.18", "H -2.97 -1.46 11.54", "H -4.41 -0.48 11.54", "H -2.41 -0.67 13.86", "H -3.75 0.47 13.85", "H -5.41 -1.37 13.64", "H -4.13 -2.56 13.50", "H -4.72 -0.86 16.00", "H -3.35 -1.96 15.86", "H -6.31 -2.78 15.62", "H -4.95 -3.88 15.42", "H -5.63 -2.35 18.00", "H -4.21 -3.38 17.80", "H -5.73 -5.35 17.30", "H -7.14 -4.31 17.51", "H -6.47 -3.89 19.91", "H -5.05 -4.91 19.69", "H -6.53 -6.88 19.15", "H -7.96 -5.86 19.36", "H -7.34 -5.48 21.78", "H -5.90 -6.49 21.57", "H -7.35 -8.45 20.94", "H -8.79 -7.45 21.13", "H -8.29 -7.14 23.58", "H -6.82 -8.12 23.41", "H -8.42 -8.87 23.16", "Si -0.34 4.49 10.70", "O -1.92 4.39 10.27", "O 0.24 2.94 10.86", "C -0.13 5.23 12.39", "C -1.06 4.40 13.28", "C -0.84 4.40 14.80", "C -1.69 3.28 15.38", "C -1.63 3.06 16.89", "C -2.46 1.84 17.28", "C -2.47 1.51 18.76", "C -3.30 0.27 19.09", "C -3.32 -0.08 20.57", "C -4.14 -1.33 20.88", "C -4.18 -1.70 22.36", "C -4.97 -2.97 22.65", "H -2.51 3.72 10.72", "H 0.92 2.43 10.34", "H -0.35 6.31 12.43", "H 0.92 5.09 12.71", "H -2.11 4.70 13.09", "H -1.01 3.34 12.98", "H 0.23 4.22 15.02", "H -1.09 5.38 15.24", "H -1.41 2.33 14.88", "H -2.75 3.45 15.10", "H -0.58 2.91 17.21", "H -1.99 3.95 17.43", "H -2.09 0.96 16.71", "H -3.50 1.99 16.93", "H -2.85 2.38 19.33", "H -1.43 1.36 19.11", "H -2.92 -0.59 18.51", "H -4.34 0.43 18.74", "H -3.71 0.77 21.15", "H -2.28 -0.23 20.93", "H -3.74 -2.19 20.30", "H -5.18 -1.19 20.51", "H -4.61 -0.85 22.93", "H -3.14 -1.81 22.73", "H -4.53 -3.84 22.13", "H -6.01 -2.88 22.31", "H -4.98 -3.20 23.73"]}, "run_times": ["rev-vdW-DF2 relaxation of a molecule in VASP, with the learned potential PET-MAD-S choosing the steps (44 atoms): 542 s on 32 vCPUs (AMD EPYC).", "single points of a molecule in VASP, in rev-vdW-DF2, optB88-vdW, BEEF-vdW (44 atoms): 470 s on 32 vCPUs (AMD EPYC).", "single points of a molecule in VASP, in r²SCAN+rVV10 (44 atoms): 530 s on 32 vCPUs (AMD EPYC).", "rev-vdW-DF2 relaxation of a molecule in VASP, with the learned potential PET-MAD-S choosing the steps (3 atoms): 206 s on 8 vCPUs (AMD EPYC).", "single points of a molecule in VASP, in rev-vdW-DF2, optB88-vdW, BEEF-vdW (3 atoms): 410 s on 8 vCPUs (AMD EPYC).", "single points of a molecule in VASP, in r²SCAN+rVV10 (3 atoms): 295 s on 8 vCPUs (AMD EPYC).", "search over packings with the learned potential PET-MAD-S and D3 (132 atoms): 1,229 s on 32 vCPUs (AMD EPYC).", "rev-vdW-DF2 relaxation in VASP, with the learned potential PET-MAD-S choosing the steps, 7 runs (91 to 132 atoms): 468 to 2,013 s each on 32 vCPUs (AMD EPYC, Intel Xeon).", "rev-vdW-DF2 relaxation in VASP, with the learned potential PET-MAD-S choosing the steps, 3 runs (50 atoms): 718 to 864 s each on 16 vCPUs (AMD EPYC).", "single points in VASP, in rev-vdW-DF2, optB88-vdW, BEEF-vdW, 2 runs (91 to 132 atoms): 515 to 783 s each on 32 vCPUs (AMD EPYC).", "single points in VASP, in r²SCAN+rVV10, 3 runs (50 to 132 atoms): 387 to 1,165 s each on 32 vCPUs (AMD EPYC).", "single points in VASP, in rev-vdW-DF2, with spin, 2 runs (91 to 132 atoms): 397 to 507 s each on 32 vCPUs (AMD EPYC).", "single points in VASP, in rev-vdW-DF2, optB88-vdW, BEEF-vdW (50 atoms): 761 s on 16 vCPUs (AMD EPYC).", "search over packings with the learned potential PET-MAD-S and D3 (91 atoms): 666 s on 16 vCPUs (AMD EPYC)."]}